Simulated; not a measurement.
{"property": "local vibrational modes of a defect", "host": "wurtzite ZnO", "formula": "ZnO", "defect": "N on a site of O paired with a vacancy of O", "symbol": "N_O–v_O", "charge": "+2", "space_group_of_the_host": "P6_3mc", "series": ["Local modes of N on a site of O paired with another defect, in wurtzite ZnO", "Local modes of N_O–v_O in wurtzite ZnO, by charge", "Local modes of N_O–v_O(+2) across hosts"], "method": "Every value is calculated by DFT, and not measured, in the plane-wave PAW program VASP 6.6.1, and is in the meta-GGA r²SCAN unless it's under another method's name. The cell has 72 sites, on the lattice of r²SCAN in our DFT code, with one mean-value k-point, a cutoff of 500 eV and the PAW files N_GW_new, O_GW_new and Zn_GW. Its charge has a uniform background, and its forces no correction for that. Each run began with a rough one in PBEsol, from neutral atoms, whose mismatch in charge can set off a BRMIX warning there. The form and spin that it starts from were the lowest at this charge in HSE06, in a search of many sites, shapes and spins in our DFT code, on an earlier build, in which this charge is stable for some Fermi levels. That leaves out states whose carrier spreads into the host's bands. Such a search misses a lower form in about 4% of cases. r²SCAN relaxed that start, and moved the light atom (N#1) by ±0.02 Å along three axes. The other force constants began as the perfect supercell's in r²SCAN, with guessed springs for new bonds. Those that a local mode needs were then calculated, by further moves along it, until at least 95% of it lay along calculated moves. That analysis is by our own code. To compare methods, the screened hybrid HSE06 and the GGAs PBEsol and RPBE were each set to relax the defect in that cell, and to move it there along the highest of those modes, up to three (only the highest of a degenerate set), allowing for a small change in their shape. All keep that one lattice. Each method's own would change its values. There is no dispersion term, spin–orbit coupling, temperature or zero-point expansion of the lattice.", "lab_check": "For modes of heavier atoms, r²SCAN passed a check against 45 measured lines in semiconductors, with none in an oxide. It found no mode for one. Its harmonic values of the rest were 2.0% off on average and 9% at worst, and its changes between defects in one host were 8% off, with the right sign in 269 of the 270 that were over 3%. HSE06 was about 2% off, and PBEsol and RPBE 3 to 4% too low. Over both H and heavier atoms, 45 isotope shifts were 4.6% off. Most of the measured lines were read in abstracts, reviews and tables, and no mode in a gap of the host's bands was among them.", "known_error": "In 95 defects in oxides, nitrides and other crystals with wide gaps, a cell of about twice this size changed local modes by 0.5% on average and 2.6% at most, but for one that relaxed otherwise. A 2×2×2 k-mesh changed those of about 120 defects by 0.2% on average and 3% at most. Harder PAW files at 950 eV changed 115 defects' modes by 0.5% on average and 7% at most. Moving every atom changed three defects' by at most 0.2%. A mode near a band's edge can count as local in one cell and not in another, and one can be missed if it's weakly localised, above all in a gap, or if it lies mostly on a displaced neighbour. Under 1,000 cm⁻¹ HSE06's values, which come from its forces, are now and then rough. ", "definitions": "A local mode here lies outside the perfect crystal's phonon bands (over 1% above their top, or in a gap and 2.5% clear of them), and has at least 30% of its kinetic energy on the light atoms and their neighbours. The defect's other atoms may have modes of their own, which are given apart, and only where they were calculated and lie over 2% above the bands. The point group is that of the atoms within about 3 Å of the defect, to 0.05 Å. Modes that it makes degenerate are given as one, at their mean, since the cell's shape and its k-points can split them, and can lower the point group too. Wavenumbers are harmonic unless they're called anharmonic, and are for each element's commonest isotope. Whether a mode shows in infrared absorption or Raman scattering isn't calculated. A light atom's force constants and own wavenumbers are with every other atom held, along its three principal axes, and aren't lines of a spectrum. Its quartiles are those of the wavenumbers among which its kinetic energy along that axis is shared once all atoms move. Inside the host's bands these are rough, since they rest mostly on the perfect crystal's force constants, and are no sharp lines. A small v is a vacancy.", "notes": ["In the search this charge was not stable in r²SCAN, so it may not occur in equilibrium."], "structure_in_r²SCAN": {"shape": "One N lies on a 4-fold site of O, with 4 Zn at 1.87 to 2.00 Å. A 4-fold site of O is empty, 3.18 Å from the N.", "point_group": "Cs", "atoms_Å": {"N#1": "0.000 0.000 0.000", "Zn#2": "0.373 -0.203 -1.822", "Zn#3": "-1.571 0.916 0.631", "Zn#4": "0.088 -1.877 0.661", "Zn#5": "1.673 0.889 0.641"}, "largest_force_left_eV/Å": 0.006}, "electrons_in_r²SCAN": {"net_spin_μB": 1, "moments_in_the_atoms'_spheres_μB": {"N#1": 0.39, "Zn#4": 0.06, "Zn#5": 0.06}, "least_gap_within_one_spin_at_the_k_point_eV": 0.51, "energies_of_other_net_spins_above_it_unrelaxed_eV": {"3 μB": 2.04}}, "top_of_the_host's_phonon_bands_in_r²SCAN": "584 cm⁻¹, from the force constants of a perfect cell of 140 sites. Those lack the long-range field of the longest longitudinal optical waves, which may lie higher, or in a gap. Without that field a gap among the optical bands can also close, and a mode in it then isn't listed.", "local_modes": [{"r²SCAN_wavenumber_cm⁻¹": 665, "degeneracy": 1, "lies": "14% above the host's phonon bands", "shares_of_its_kinetic_energy": {"N#1": 0.88, "Zn#2": 0.06, "Zn#3": 0.03}, "moves_for_a_longest_of_1": {"N#1": "-0.55 0.32 0.77", "Zn#2": "0.03 -0.02 -0.12", "Zn#3": "0.07 -0.04 -0.03"}, "changes_of_bonds_with_those_moves": {"N#1–Zn#2": 1.02, "N#1–Zn#3": -0.93}, "direction_of_N#1's_move": "39° from the c axis", "isotopes_in_r²SCAN": [{"change": "¹⁵N in place of ¹⁴N at N#1", "wavenumber_cm⁻¹": 646, "shift_cm⁻¹": -19.7}], "by_method_cm⁻¹": {"r²SCAN": 665, "HSE06": 662, "PBEsol": 660, "RPBE": 670}, "methods'_range_as_%_of_their_mean": 1.5}], "light_atoms_in_r²SCAN": [{"atom": "N#1", "neighbours_Å": {"Zn#2": 1.871, "Zn#3": 1.925, "Zn#4": 1.992, "Zn#5": 2.0}, "principal_axes": [{"axis": "-0.56 0.33 0.76", "force_constant_eV/Å²": 20.5, "own_wavenumber_cm⁻¹": 631, "quartiles_cm⁻¹": [670, 670, 670]}, {"axis": "0.62 -0.44 0.65", "force_constant_eV/Å²": 11.5, "own_wavenumber_cm⁻¹": 472, "quartiles_cm⁻¹": [480, 500, 520]}, {"axis": "-0.55 -0.83 -0.05", "force_constant_eV/Å²": 9.2, "own_wavenumber_cm⁻¹": 423, "quartiles_cm⁻¹": [380, 410, 480]}]}], "bonds_by_method_Å": {"mean from N#1 to Zn#2 and Zn#3": {"r²SCAN": 1.898, "HSE06": 1.911, "PBEsol": 1.888, "RPBE": 1.891}}, "host_crystal": {"primitive_cell_Å": ["3.2354 0.0000 0.0000", "-1.6177 2.8020 0.0000", "0.0000 0.0000 5.2115"], "supercell_matrices": {"72 sites": [[-1, -3, -1], [1, 3, -1], [3, 0, -1]]}}, "run_times": ["r²SCAN relaxation, force constants and local modes, in VASP, in the small cell (71 atoms): 4,980 s on 16 vCPUs (Intel Xeon).", "HSE06 relaxation and displacements, in VASP, in the small cell (71 atoms): 2,982 s on 32 vCPUs (AMD EPYC).", "PBEsol relaxation and displacements, in VASP, in the small cell (71 atoms): 950 s on 16 vCPUs (Intel Xeon).", "RPBE relaxation and displacements, in VASP, in the small cell (71 atoms): 1,439 s on 16 vCPUs (AMD EPYC).", "r²SCAN single point at another spin, in VASP, in the small cell (71 atoms): 168 s on 16 vCPUs (AMD EPYC)."]}